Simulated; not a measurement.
{"property": "nucleation of a metal on a surface: a small cluster, flat against heaped", "metal": "Nb", "atoms": 6, "substrate": "Cu(111)", "series": ["Nb clusters on Cu(111), by the number of atoms", "Clusters of 6 atoms on Cu(111), by the metal", "Clusters of 6 Nb atoms, by the substrate"], "slab": "The slab was cut from the bulk crystal, and its lowest 32 atoms are held. Its cell has 64 atoms.", "method": "Plane-wave PAW DFT, with a dipole correction, a 3×3 k-mesh and 0.15 eV of Gaussian smearing, from which the energies are extrapolated to none. r²SCAN+rVV10 (cutoff 450 eV) chose the structures. RPBE (420 eV) and PBEsol (420 eV) relaxed those again wherever they give a value, with no wider search. Each of these has its own lattice constant. In the DFT code each final energy had a search for lower electronic states with collinear spins, which doesn't try every magnetic order. There is no spin–orbit, zero-point or thermal term, and no vibrations were calculated. The free atom is in each method's lowest state, which needn't be the real atom's.", "search": "The learned potentials PET-MAD-S v1.6.0 and PET-OMat-S v1.0.0 (with D3) relaxed 200 random, grown and altered starts, and any that split or came within 4.3 Å of its periodic image was dropped. r²SCAN+rVV10 at 450 eV on a 2×2 k-mesh shifted off Γ began to relax 14 of their low structures, and went on with 4, of which 2 had the full settings. A potential also chose some of the relaxations' steps, but every structure here ends on DFT's own forces (at most 0.06 eV/Å, or 0.08 in the other relaxed methods).", "definitions": "A cluster is heaped if an atom sits on top of others, or stands over 1.2 Å above one and clearly further from the slab, so an upright one counts. Any other is called flat, and can be tilted, puckered or even three-dimensional. Either may be a saddle. One under which a bond of the slab has parted counts apart, as reacted. Reactions, alloying and defects weren't searched for. But for their difference, the energies are of the lower of flat and heaped, and a positive binding is a gain.", "known_errors": "This method missed our own marks against measurements. In r²SCAN+rVV10, dimers' binding on metals had a median error of 47% (0.09 eV; always guessing the measured median gives 34%), too strong in 6 of 14, with the right sign in 10 of 11 changes over 0.1 eV. Lone atoms' binding, nearly all on metals, had a median error of 26% (0.53 eV; always guessing the measured median gives 15%), too strong in 21 of 26, with the right sign in 48 of 62 changes over 0.1 eV. Whether the flat cluster of six is the lower gave the observed wetting in 50 of 59 pairs, and wrongly said 'wets' in 9 and 'does not wet' in 0, while guessing that metals alone are wetted gets 50. No nitride, silica or passivated face was among these. A search of twice the effort from another seed, on 25 random pairs of this sort, ended over 0.1 eV lower for 8 of 129 structures and as much higher for 1 (by at most 1.2 eV, or 11% of that one's binding against free atoms). It found 6 forms that the first hadn't, and missed 3. With a denser mesh (and a metal one layer thicker) or a wider sheet, the binding per atom of 12 clusters of four against free atoms moved by at most 0.09 eV (2%). Heaped less flat moved by at most 0.11 eV (10% of its mean size), but for one case whose new search missed the lowest heap, by 2.0 eV.", "doubts": ["Some of these results are doubtful; see the notes after them."], "energies_eV": {"heaped less flat, for the whole cluster (positive if flat is lower)": {"r²SCAN+rVV10": 0.45, "RPBE": 0.31, "PBEsol": 0.49}, "binding per atom, against lone adatoms": {"r²SCAN+rVV10": 1.9, "RPBE": 2.01, "PBEsol": 2.3}, "binding of the last atom, against a lone adatom": {"r²SCAN+rVV10": 2.33, "RPBE": 2.37, "PBEsol": 2.74}, "energy per atom over the bulk metal": {"r²SCAN+rVV10": 1.43, "RPBE": 1.41, "PBEsol": 1.46}, "binding per atom, against free atoms": {"r²SCAN+rVV10": 5.33, "RPBE": 4.97, "PBEsol": 6.25}, "binding against two clusters, of 4 and 2 atoms": {"r²SCAN+rVV10": 2.04, "RPBE": 1.84, "PBEsol": 2.14}, "binding against two clusters, of 3 and 3 atoms": {"r²SCAN+rVV10": 2.32, "RPBE": 2.01, "PBEsol": 2.44}}, "agreement_on_the_sign": {"heaped less flat, for the whole cluster (positive if flat is lower)": "all 3 methods agree", "binding per atom, against lone adatoms": "all 3 methods agree"}, "structures_in_r²SCAN+rVV10": {"surface_cell_ang": [[10.07, 0.0], [5.04, 8.72]], "flat": {"shape": "planar", "raised_atoms": 0, "distances_between_neighbours_ang": [2.35, 2.36, 2.46, 2.47, 2.51, 2.51, 2.81, 2.82, 2.83], "each_atom's_nearest_in_the_slab_ang": ["Cu 2.57, Cu 2.59, Cu 2.70", "Cu 2.72, Cu 2.72, Cu 3.02", "Cu 2.72, Cu 2.73, Cu 2.98", "Cu 2.57, Cu 2.59, Cu 2.67", "Cu 2.57, Cu 2.65, Cu 2.96", "Cu 2.58, Cu 2.66"], "heights_over_the_clean_slab's_highest_atom_but_H_ang": [2.08, 2.46, 2.46, 2.07, 2.2, 2.21], "largest_move_of_a_slab_atom_but_H_ang": 0.43, "bader_charge_e": 1.94, "atoms'_Hirshfeld_moments_muB": [0.0, 0.0, 0.0, 0.0, 0.0, 0.0], "moment_of_the_cell_muB": 0.0, "work_function_eV": 3.54, "binding_within_the_cluster_lifted_off_and_frozen_eV": 18.41, "binding_of_that_frozen_cluster_to_the_slab_eV": 13.57, "distance_to_its_periodic_image_ang": 5.2, "atoms_from_its_middle_ang": ["Nb -2.82 1.33 -0.16", "Nb -0.39 1.35 0.21", "Nb 0.38 -1.35 0.21", "Nb 2.82 -1.33 -0.18", "Nb -2.07 -0.90 -0.05", "Nb 2.07 0.90 -0.03"], "nearest_slab_atoms_ang": ["Cu -2.53 0.05 -2.39", "Cu -3.83 2.26 -2.34", "Cu 3.91 -2.20 -2.34", "Cu 2.61 0.01 -2.39", "Cu -1.19 -2.19 -2.18", "Cu 1.24 2.23 -2.17", "Cu 1.32 -2.20 -2.21", "Cu -1.28 2.24 -2.19", "Cu 0.03 0.01 -2.12", "Cu -3.71 -2.15 -2.17", "Cu 3.77 2.20 -2.15", "Cu -5.00 0.02 -1.82"]}, "heaped": {"shape": "three-dimensional", "raised_atoms": 1, "distances_between_neighbours_ang": [2.39, 2.44, 2.44, 2.61, 2.61, 2.71, 2.71, 2.77, 2.77, 3.5], "each_atom's_nearest_in_the_slab_ang": ["Cu 2.54, Cu 2.59, Cu 2.72", "Cu 2.56, Cu 2.67, Cu 2.72", "Cu 2.56, Cu 2.67, Cu 2.72", "Cu 2.54, Cu 2.59, Cu 2.72", "Cu 2.72, Cu 2.72, Cu 2.84, Cu 3.06", "Cu 2.83"], "heights_over_the_clean_slab's_highest_atom_but_H_ang": [2.07, 2.21, 2.21, 2.07, 2.31, 3.34], "largest_move_of_a_slab_atom_but_H_ang": 0.55, "bader_charge_e": 1.95, "atoms'_Hirshfeld_moments_muB": [0.0, 0.0, 0.0, 0.0, 0.0, 0.0], "moment_of_the_cell_muB": 0.0, "work_function_eV": 3.42, "binding_within_the_cluster_lifted_off_and_frozen_eV": 18.35, "binding_of_that_frozen_cluster_to_the_slab_eV": 13.18, "distance_to_its_periodic_image_ang": 5.4, "atoms_from_its_middle_ang": ["Nb -0.57 2.36 -0.30", "Nb -2.32 0.68 -0.16", "Nb -0.57 -2.35 -0.16", "Nb 1.76 -1.67 -0.30", "Nb 1.78 1.03 -0.06", "Nb -0.08 -0.05 0.97"], "nearest_slab_atoms_ang": ["Cu 0.75 -2.50 -2.47", "Cu -1.79 1.89 -2.47", "Cu -1.79 -2.43 -2.41", "Cu -3.00 -0.33 -2.41", "Cu 0.83 1.93 -2.44", "Cu 2.09 -0.25 -2.44", "Cu -0.49 4.10 -2.39", "Cu 3.31 -2.47 -2.39", "Cu -0.37 -0.22 -1.83", "Cu 3.33 1.92 -2.27", "Cu -4.23 1.88 -2.23", "Cu -0.49 -4.61 -2.23"]}}, "lone_adatom": {"binding_against_the_free_atom_eV": {"r²SCAN+rVV10": 3.43, "RPBE": 2.96, "PBEsol": 3.95}, "in_r²SCAN+rVV10": {"each_atom's_nearest_in_the_slab_ang": ["Cu 2.52, Cu 2.52, Cu 2.52"], "heights_over_the_clean_slab's_highest_atom_but_H_ang": [1.97], "largest_move_of_a_slab_atom_but_H_ang": 0.08, "bader_charge_e": 0.65, "atoms'_Hirshfeld_moments_muB": [2.9], "moment_of_the_cell_muB": 3.6, "work_function_eV": 3.87}}, "free_atom's_unpaired_electrons": {"r²SCAN+rVV10": 5.0, "RPBE": 5.0, "PBEsol": 5.0}, "bulk_metal_cohesive_energy_eV": {"r²SCAN+rVV10": 6.76, "RPBE": 6.39, "PBEsol": 7.7}, "clean_slab_in_r²SCAN+rVV10": {"work_function_eV": 4.93}, "other_runs": "Those of the lone adatom, the clean slab and the other references are in this pair's record of two atoms, and each smaller cluster's in its own.", "notes_on_the_results": {"doubts": ["With 6 Nb a learned potential gave a lower structure that came too near its periodic image, such as an endless chain, so a larger cell may hold a lower and longer shape.", "The program questioned the state or energy of the free atom in PBEsol (fractionally_occupied_shell)."]}, "run_times": ["search for a cluster's structures on the learned potential PET-MAD-S v1.6.0 (70 atoms): 730 s on 8 vCPUs (AMD EPYC).", "search for a cluster's structures on the learned potential PET-OMat-S v1.0.0 (70 atoms): 211 s on 8 vCPUs (Intel Xeon).", "r²SCAN+rVV10 points of a first look at a cluster (first steps chosen on PET-MAD-S v1.6.0, corrected to them), in the DFT code, 6 runs (70 atoms): 67 to 70 s each on 8 vCPUs (AMD EPYC).", "r²SCAN+rVV10 points of a first look at a cluster (first steps chosen on PET-OMat-S v1.0.0, corrected to them), in the DFT code, 8 runs (70 atoms): 64 to 79 s each on 8 vCPUs (AMD EPYC).", "r²SCAN+rVV10 points that relax a cluster (first steps chosen on PET-MAD-S v1.6.0, corrected to them), in the DFT code, 2 runs (70 atoms): 101 to 207 s each on 8 vCPUs (AMD EPYC).", "r²SCAN+rVV10 points that relax a cluster (first steps chosen on PET-OMat-S v1.0.0, corrected to them), in the DFT code (70 atoms): 88 s on 8 vCPUs (AMD EPYC).", "r²SCAN+rVV10 points that relax a cluster, with the search for lower states (first steps chosen on PET-MAD-S v1.6.0, corrected to them), in the DFT code, 2 runs (70 atoms): 524 to 588 s each on 16 vCPUs (AMD EPYC).", "RPBE points that relax a cluster, with the search for lower states (first steps chosen on PET-MAD-S v1.6.0, corrected to them), in the DFT code, 2 runs (70 atoms): 488 to 594 s each on 16 vCPUs (Intel Xeon, Intel Xeon 6975P-C).", "PBEsol points that relax a cluster, with the search for lower states (first steps chosen on PET-MAD-S v1.6.0, corrected to them), in the DFT code, 2 runs (70 atoms): 305 to 605 s each on 16 vCPUs (AMD EPYC 9755, Intel Xeon 6975P-C).", "r²SCAN+rVV10 single points of a cluster lifted off its slab, with the search for lower states, in the DFT code, 2 runs (6 atoms): 196 to 342 s each on 8 vCPUs (AMD EPYC)."]}